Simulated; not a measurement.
{"material": "P-3m1 La₂O₂S(0001) on Ia-3 Y₂O₃(110)", "family": "junctions of semiconductors and insulators", "design": {"substrate": "Y2O3", "film": "La2O2S", "fit": 1}, "method": "One abrupt interface between two stoichiometric slabs in vacuum, at 0 K, with the film strained to the substrate. Indices are on the axes of each space group's standard setting. Each crystal was relaxed beforehand in r²SCAN+rVV10 in VASP. The learned potential PET-MAD ranked its faces and endings, and with D3 chose the arrangement, and but for magnetic metals and some other magnets set the film's thinning and inner displacements and each slab's far face, which DFT holds as they are. r²SCAN+rVV10 in our DFT code (PAW, 480 eV, dipole correction) relaxed up to 6 Å on each side of the interface, and the same atoms of each slab alone, for up to three pairs of endings. The values are those of the pair with the highest work of separation less the cost of its two cuts, which is the potential's less what the bare slabs gain in DFT. Band edges are those of the unstrained bulk crystals in HSE06, plus any spin–orbit shift from r²SCAN in VASP, lined up by the atoms' potentials in each slab's middle, and followed to the interface along any field there.", "check_against_measurements": {"summary": "The valence offsets were compared with published measurements on 103 pairs, whatever face was measured, and the conduction offsets on 40, many of them derived from measured gaps. They were 0.91 and 0.93 eV off (root mean square). Half of the valence offsets were within 0.38 eV, but 19 missed by over 1 eV, and the worst by 3.9 eV. Sorted afterwards, those with a face that is said to be made neutral by a partly filled plane, or with a warning of a field, did no better than predicting no change, and those with a gap of over 6 eV were about 1.2 eV off. The work and the dipole are unchecked. About a fifth of the library was added after this comparison: most of its magnets, ordered alloys and semimetals, every crystal of over 24 atoms, and those with Pr, Nd or a noble gas.", "properties": {"valence offset": {"bar": "missed, with a mean error in a change of 0.92 eV, against a bar of 0.35 and 1.76 for predicting no change", "least_change_taken_as_resolved": "0.95 eV"}, "conduction offset": {"bar": "missed, with a mean error in a change of 0.70 eV, against a bar of 0.35 and 1.42 for predicting no change", "least_change_taken_as_resolved": "0.95 eV"}}}, "warnings": ["Only those faces of Y₂O₃ that have small cells were tried, so it may have one of lower energy.", "Nothing tests how far the two crystals would react in time, or whether this interface could be grown. Other faces, endings or oxygen contents can give very different values."], "caution": "Some of these results are doubtful; see the notes after them.", "substrate": {"formula": "Y2O3", "space_group": "Ia-3", "lattice_lengths_A": [10.585, 10.585, 10.585], "face": "(110)", "cells_in_the_ending": 1, "outer_planes_before_relaxing": "Y₃O₃, YO₃ at 0.4 Å, YO₃ at 1.9 Å, Y₃O₂ at 2.2 Å", "on_the_relaxed_bare_face": "each element's outermost atom lies at a depth of 0.0 Å for O and 0.1 Å for Y", "hse06_gap_eV": 5.68, "r2scan_rvv10_gap_without_spin_orbit_coupling_eV": 4.61, "spin_orbit_coupling_included": true, "bare_ionisation_energy_eV": 5.93, "bare_electron_affinity_eV": 0.25}, "film": {"formula": "La2O2S", "space_group": "P-3m1", "lattice_lengths_A": [4.042, 4.042, 6.931], "face": "(0001)", "cells_in_the_ending": 1, "outer_planes_before_relaxing": "O, La at 0.6 Å, S at 2.6 Å", "on_the_relaxed_bare_face": "each element's outermost atom lies at a depth of 0.0 Å for O, 0.6 Å for La and 2.5 Å for S", "note": "The lattice lengths are the unstrained crystal's, and the bare levels the strained film's.", "hse06_gap_eV": 4.08, "r2scan_rvv10_gap_without_spin_orbit_coupling_eV": 3.34, "spin_orbit_coupling_included": true, "bare_ionisation_energy_eV": 5.56, "bare_electron_affinity_eV": 1.48}, "fit": "11 cells of La₂O₂S(0001) on 2 of Y₂O₃(110), with [5-4-10] along [001], in 158.5 Å² and 365 atoms; the film is strained by +4.2% and −2.3% in the plane and −0.7% along its normal", "values": {"valence_offset_eV": 0.96, "conduction_offset_eV": -0.63, "work_of_separation_J_per_m2": 1.22, "shortest_distance_across_A": 2.19, "interface_dipole_eV": 0.6, "alignment": "straddling (type I), with the lower conduction edge in La₂O₂S and the higher valence edge in La₂O₂S"}, "standard_errors": {"valence_offset_eV": 0.03, "conduction_offset_eV": 0.03, "interface_dipole_eV": 0.05, "shortest_distance_across_A": 0.02}, "definitions": {"valence_offset_eV": "The film's valence edge less the substrate's.", "conduction_offset_eV": "The film's conduction edge less the substrate's.", "work_of_separation_J_per_m2": "The energy to part the interface into two relaxed slabs, with the film still strained.", "shortest_distance_across_A": "The shortest distance between an atom of the substrate and one of the film.", "interface_dipole_eV": "How far joining raises the film's levels against the substrate's, from where a common vacuum level puts them.", "standard_errors": "Rough allowances for tied endings, a field in a slab, charge in r²SCAN's bands or a semimetal's gap on the k-mesh. They aren't statistical, and leave out the method's own error."}, "search": ["the learned potential PET-MAD, with D3's dispersion, relaxed 64 placings of 2 pairs of endings, and has a work of separation of 1.34 J/m² for this one", "Y₂O₃ ends, before relaxing and in one cell of its face, in Y₃O₃, YO₃ at 0.4 Å, YO₃ at 1.9 Å, Y₃O₂ at 2.2 Å", "La₂O₂S ends, before relaxing and in one cell of its face, in O, La at 0.6 Å, S at 2.6 Å"], "other_endings": ["in the same DFT with Y₂O₃ ending in YO₃, Y₃O₂ at 0.4 Å, O at 0.6 Å, Y₃O₃ at 2.1 Å, which ranks 0.00 J/m² behind: valence offset +1.02 eV, conduction offset −0.57 eV, dipole +0.49 eV and work of separation 1.22 J/m², with a bare ionisation energy of 6.10 eV for Y₂O₃ and O–Y nearest across (its joined cell's furthest atom, of O, moved 2.01 Å; less sure, for a rearranged joined cell)", "another pair of endings ties with the first, in this ranking or in the potential's alone, so its values could have come first"], "bonding": "shortest distance across 2.19 Å (O–Y, the film's atom first); contacts within 1.17 times their covalent radii and 0.7 Å of both atoms' shortest: O–Y 5.0 per nm² at 2.19–2.33 Å, La–O 6.3 per nm² at 2.38–3.19 Å", "structure": {"cell_A": [[6.111, 8.643, 0.0], [-12.223, 8.643, 0.0], [0.0, 0.0, 51.2]], "symbols": "O Y O O Y Y O O Y O Y O O O Y Y O O O Y O Y O O Y Y O O Y O Y O O O Y Y O O O Y O Y O O Y Y O O Y O Y O O O Y Y O O O Y O Y O O Y Y O O Y O Y O O O Y Y O O O Y O Y O O Y Y O O Y O Y O O O Y Y O O O Y O Y O O Y Y O O Y O Y O O O Y Y O O O Y O Y O O Y Y O O Y O Y O O O Y Y O O O Y O Y O O Y Y O O Y O Y O O O Y Y O O O Y O Y O O Y Y O O Y O Y O O O Y Y O O O Y O Y O O Y Y O O Y O Y O O O Y Y O O O Y O La S La O O La S La O O La S La O O La S La O O La S La O O La S La O O La S La O O La S La O O La S La O O La S La O O La S La O O La S La O O La S La O O La S La O O La S La O O La S La O O La S La O O La S La O O La S La O O La S La O O La S La O O La S La O O La S La O O La S La O O La S La O O La S La O O La S La O O La S La O O La S La O O La S La O O La S La O O La S La O O La S La O", "substrate_atoms": 200, "positions_from_the_learned_potential_A": [[0.86, 4.26, 6.56], [-7.91, 8.86, 6.75], [-8.39, 10.98, 6.63], [-5.57, 14.57, 6.78], [1.54, 2.23, 6.93], [4.61, 6.53, 6.96], [2.45, 6.98, 6.82], [-3.71, 10.61, 7.13], [-1.24, 4.17, 7.11], [-9.96, 8.66, 7.17], [1.72, 5.35, 8.27], [5.25, 7.83, 8.51], [-6.97, 9.46, 8.57], [-8.18, 13.87, 8.55], [-7.81, 11.64, 8.66], [-1.72, 7.27, 8.58], [-5.62, 12.03, 8.8], [2.09, 3.11, 8.85], [-0.47, 5.4, 8.81], [-4.75, 9.9, 8.91], [-0.73, 8.54, 10.22], [4.38, 6.63, 10.34], [2.06, 6.44, 10.29], [-0.46, 2.31, 10.49], [-1.51, 4.33, 10.56], [-7.64, 8.64, 10.57], [-5.64, 14.98, 10.62], [-8.17, 10.86, 10.79], [-10.49, 10.67, 10.79], [-5.37, 8.72, 10.88], [-1.33, 7.42, 12.18], [-5.64, 11.88, 12.26], [-8.17, 14.23, 12.27], [-0.47, 5.26, 12.34], [1.73, 5.68, 12.42], [-4.38, 10.0, 12.42], [2.06, 3.47, 12.51], [0.86, 7.84, 12.58], [-11.36, 9.45, 12.59], [-7.84, 12.02, 12.67], [3.92, 8.64, 13.97], [-4.78, 13.1, 14.05], [-2.33, 6.71, 14.06], [-8.44, 10.48, 14.21], [-7.64, 15.12, 14.29], [1.53, 2.16, 14.29], [-0.73, 2.48, 14.38], [2.33, 6.25, 14.53], [1.73, 8.5, 14.54], [-6.97, 12.97, 14.61], [-4.38, 9.58, 15.92], [2.19, 3.52, 16.0], [-0.86, 5.12, 16.01], [-11.23, 9.5, 16.08], [-1.73, 7.28, 16.17], [-7.84, 11.6, 16.17], [0.47, 7.7, 16.25], [5.12, 7.38, 16.32], [-6.58, 9.72, 16.33], [1.33, 5.54, 16.41], [-6.84, 12.87, 17.72], [1.33, 2.3, 17.79], [-4.05, 10.76, 17.8], [2.58, 6.62, 17.96], [-7.64, 8.64, 18.04], [-1.53, 4.32, 18.04], [-8.69, 10.66, 18.12], [-2.06, 6.52, 18.27], [-7.44, 14.98, 18.28], [0.73, 4.41, 18.36], [-7.45, 11.75, 19.64], [0.46, 7.54, 19.74], [-11.22, 9.93, 19.79], [-6.58, 9.6, 19.77], [-4.41, 10.01, 19.88], [1.71, 5.66, 19.9], [5.12, 7.8, 19.98], [-5.27, 12.21, 20.12], [-8.33, 13.77, 20.06], [-1.76, 7.69, 20.13], [0.89, 4.24, 21.5], [-7.77, 8.76, 21.49], [-8.46, 11.02, 21.49], [-5.42, 14.88, 21.69], [-10.67, 10.78, 21.85], [4.56, 6.46, 21.77], [2.32, 6.79, 21.86], [-3.75, 10.64, 21.91], [-1.36, 4.11, 22.16], [-10.0, 8.67, 22.08], [1.86, 5.14, 23.35], [5.09, 7.77, 23.56], [-6.59, 9.44, 23.16], [-8.09, 13.72, 23.49], [-7.58, 11.52, 23.47], [-1.52, 7.23, 23.51], [-5.41, 11.96, 23.81], [-9.92, 11.53, 24.02], [-0.36, 5.34, 23.87], [-4.55, 9.83, 23.7], [-2.2, 12.9, 6.56], [1.26, 8.86, 6.75], [0.77, 10.98, 6.63], [-2.52, 5.92, 6.78], [-1.51, 10.87, 6.93], [-4.56, 6.53, 6.96], [-6.72, 6.98, 6.82], [-0.66, 1.96, 7.13], [-4.3, 12.81, 7.11], [-0.79, 8.66, 7.17], [-7.44, 5.35, 8.27], [-3.91, 7.83, 8.51], [2.2, 9.46, 8.57], [-5.13, 5.23, 8.55], [1.35, 11.64, 8.66], [-4.77, 15.91, 8.58], [-2.56, 3.38, 8.8], [-0.97, 11.75, 8.85], [-3.52, 14.04, 8.81], [-1.69, 1.26, 8.91], [-9.9, 8.54, 10.22], [-4.79, 6.63, 10.34], [-7.11, 6.44, 10.29], [-3.52, 10.95, 10.49], [-4.57, 12.97, 10.56], [1.52, 8.64, 10.57], [-2.58, 6.34, 10.62], [1.0, 10.86, 10.79], [-1.32, 10.67, 10.79], [3.8, 8.72, 10.88], [-4.38, 16.06, 12.18], [-2.58, 3.24, 12.26], [-5.12, 5.59, 12.27], [-3.53, 13.9, 12.34], [-7.44, 5.68, 12.42], [-1.33, 1.36, 12.42], [-0.99, 12.11, 12.51], [-8.31, 7.84, 12.58], [-2.19, 9.45, 12.59], [1.33, 12.02, 12.67], [-5.25, 8.64, 13.97], [-1.73, 4.46, 14.05], [-5.38, 15.36, 14.06], [0.73, 10.48, 14.21], [-4.58, 6.48, 14.29], [-1.53, 10.8, 14.29], [-3.78, 11.13, 14.38], [-6.84, 6.25, 14.53], [-7.44, 8.5, 14.54], [-3.92, 4.33, 14.61], [-1.33, 0.94, 15.92], [-0.86, 12.16, 16.0], [-3.92, 13.77, 16.01], [-2.06, 9.5, 16.08], [-4.78, 15.92, 16.17], [1.33, 11.6, 16.17], [-8.69, 7.7, 16.25], [-4.05, 7.38, 16.32], [2.58, 9.72, 16.33], [-7.84, 5.54, 16.41], [-3.78, 4.23, 17.72], [-1.73, 10.94, 17.79], [-0.99, 2.12, 17.8], [-6.58, 6.62, 17.96], [1.53, 8.64, 18.04], [-4.58, 12.96, 18.04], [0.47, 10.66, 18.12], [-5.12, 15.17, 18.27], [-4.38, 6.34, 18.28], [-2.33, 13.05, 18.36], [-4.37, 3.12, 19.67], [-8.69, 7.54, 19.72], [-2.07, 9.89, 19.74], [2.59, 9.57, 19.86], [-1.32, 1.37, 19.91], [-7.41, 5.68, 19.91], [-4.05, 7.79, 20.04], [-2.16, 3.51, 20.1], [-5.21, 5.13, 20.11], [-10.88, 7.71, 20.1], [-2.25, 13.03, 21.5], [1.28, 8.75, 21.51], [0.64, 10.99, 21.45], [-2.28, 6.11, 21.72], [-1.57, 10.85, 21.72], [-4.57, 6.48, 21.94], [-6.82, 6.8, 21.83], [-0.74, 1.85, 22.1], [-4.4, 12.94, 22.11], [-0.87, 8.67, 22.08], [-7.52, 5.34, 23.39], [-3.6, 7.86, 23.62], [1.89, 9.37, 23.59], [-5.29, 5.13, 23.52], [1.12, 11.62, 23.52], [-4.92, 16.16, 23.52], [-2.81, 3.26, 23.64], [-1.19, 11.74, 23.83], [-3.55, 14.54, 23.86], [4.01, 9.76, 23.72], [-2.44, 8.24, 44.64], [-3.0, 10.61, 44.08], [-0.78, 9.82, 42.13], [-2.45, 8.25, 40.18], [-3.02, 10.57, 39.55], [-2.44, 8.27, 37.78], [-3.01, 10.59, 37.16], [-0.78, 9.81, 35.23], [-2.45, 8.24, 33.3], [-3.02, 10.57, 32.67], [-2.44, 8.27, 30.9], [-3.02, 10.58, 30.27], [-0.82, 9.77, 28.3], [-2.69, 8.27, 26.58], [-3.44, 10.38, 25.66], [-6.33, 7.45, 44.64], [-6.89, 9.83, 44.08], [-4.67, 9.04, 42.13], [-6.34, 7.46, 40.18], [-6.91, 9.78, 39.55], [-6.33, 7.48, 37.78], [-6.9, 9.81, 37.16], [-4.67, 9.02, 35.23], [-6.34, 7.46, 33.3], [-6.91, 9.78, 32.67], [-6.33, 7.48, 30.9], [-6.93, 9.84, 30.25], [-4.81, 8.98, 28.38], [-6.09, 6.98, 26.52], [-7.36, 10.76, 25.54], [-1.33, 12.16, 44.64], [-8.0, 5.9, 44.08], [-5.78, 5.11, 42.13], [-1.34, 12.18, 40.18], [-8.02, 5.86, 39.55], [-1.33, 12.2, 37.78], [-8.01, 5.88, 37.16], [-5.78, 5.09, 35.23], [-1.34, 12.17, 33.3], [-8.02, 5.86, 32.67], [-1.33, 12.2, 30.9], [-8.0, 5.86, 30.28], [-5.79, 4.93, 28.36], [-1.39, 11.82, 26.18], [-7.63, 5.54, 25.71], [-9.11, 10.59, 44.64], [2.55, 4.33, 44.08], [-7.45, 12.18, 42.13], [-9.12, 10.61, 40.18], [2.54, 4.28, 39.55], [-9.11, 10.63, 37.78], [2.55, 4.31, 37.16], [-7.45, 12.17, 35.23], [-9.12, 10.6, 33.3], [2.54, 4.28, 32.67], [-9.11, 10.63, 30.9], [2.57, 4.36, 30.25], [-7.53, 12.18, 28.37], [-9.4, 10.46, 26.2], [2.04, 6.19, 25.28], [-4.11, 15.31, 44.64], [-10.78, 9.04, 44.08], [-8.56, 8.25, 42.13], [-4.12, 15.32, 40.18], [-10.8, 9.0, 39.55], [-4.11, 15.34, 37.78], [-10.79, 9.02, 37.16], [-8.56, 8.24, 35.23], [-4.12, 15.31, 33.3], [-10.8, 9.0, 32.67], [-4.11, 15.34, 30.9], [-10.77, 9.01, 30.29], [-8.46, 8.2, 28.18], [-3.84, 15.09, 26.37], [-10.74, 8.62, 25.52], [-5.22, 11.38, 44.64], [-5.78, 13.76, 44.08], [-3.56, 12.97, 42.13], [-5.23, 11.39, 40.18], [-5.8, 13.71, 39.55], [-5.22, 11.41, 37.78], [-5.79, 13.74, 37.16], [-3.56, 12.95, 35.23], [-5.23, 11.38, 33.3], [-5.8, 13.71, 32.67], [-5.22, 11.41, 30.9], [-5.81, 13.74, 30.24], [-3.51, 12.9, 28.31], [-5.47, 11.8, 26.33], [-5.76, 14.06, 25.85], [0.34, 5.09, 44.64], [-0.22, 7.47, 44.08], [2.0, 6.68, 42.13], [0.33, 5.11, 40.18], [-0.24, 7.43, 39.55], [0.34, 5.13, 37.78], [-0.23, 7.45, 37.16], [1.99, 6.67, 35.23], [0.33, 5.1, 33.3], [-0.24, 7.43, 32.67], [0.34, 5.13, 30.9], [-0.22, 7.44, 30.26], [1.92, 6.75, 28.33], [0.13, 5.31, 26.28], [-0.67, 7.67, 25.58], [-0.77, 1.16, 44.64], [-1.33, 3.54, 44.08], [0.89, 2.75, 42.13], [-0.78, 1.18, 40.18], [-1.35, 3.5, 39.55], [-0.77, 1.2, 37.78], [-1.34, 3.52, 37.16], [0.88, 2.74, 35.23], [-0.78, 1.17, 33.3], [-1.35, 3.5, 32.67], [-0.77, 1.2, 30.9], [-1.34, 3.53, 30.29], [1.02, 2.86, 28.36], [-0.7, 1.25, 26.85], [-1.2, 3.29, 26.02], [-8.0, 14.52, 44.64], [3.67, 8.26, 44.08], [-6.34, 16.11, 42.13], [-8.01, 14.54, 40.18], [3.65, 8.21, 39.55], [-8.0, 14.55, 37.78], [3.66, 8.24, 37.16], [-6.34, 16.09, 35.23], [-8.01, 14.53, 33.3], [3.65, 8.21, 32.67], [-8.0, 14.55, 30.9], [3.64, 8.22, 30.25], [-6.31, 16.11, 28.37], [4.36, 6.41, 25.57], [3.75, 8.81, 25.74], [-3.55, 4.31, 44.64], [-4.11, 6.69, 44.08], [-1.89, 5.89, 42.13], [-3.56, 4.32, 40.18], [-4.13, 6.64, 39.55], [-3.55, 4.34, 37.78], [-4.12, 6.66, 37.16], [-1.89, 5.88, 35.23], [-3.56, 4.31, 33.3], [-4.13, 6.64, 32.67], [-3.55, 4.34, 30.9], [-4.13, 6.64, 30.29], [-1.89, 5.85, 28.37], [-3.39, 4.13, 26.3], [-4.0, 6.41, 26.12], [1.45, 9.02, 44.64], [0.89, 11.4, 44.08], [3.11, 10.61, 42.13], [1.44, 9.04, 40.18], [0.87, 11.36, 39.55], [1.45, 9.05, 37.78], [0.88, 11.38, 37.16], [3.11, 10.59, 35.23], [1.44, 9.03, 33.3], [0.87, 11.36, 32.67], [1.45, 9.05, 30.9], [0.88, 11.34, 30.27], [3.07, 10.59, 28.39], [1.41, 8.85, 26.08], [0.96, 11.23, 25.75]], "relaxed_positions_A": [[0.86, 4.26, 6.56], [-7.91, 8.86, 6.75], [-8.39, 10.98, 6.63], [-5.57, 14.57, 6.78], [1.54, 2.23, 6.93], [4.61, 6.53, 6.96], [2.45, 6.98, 6.82], [-3.71, 10.61, 7.13], [-1.24, 4.17, 7.11], [-9.96, 8.66, 7.17], [1.72, 5.35, 8.27], [5.25, 7.83, 8.51], [-6.97, 9.46, 8.57], [-8.18, 13.87, 8.55], [-7.81, 11.64, 8.66], [-1.72, 7.27, 8.58], [-5.62, 12.03, 8.8], [2.09, 3.11, 8.85], [-0.47, 5.4, 8.81], [-4.75, 9.9, 8.91], [-0.73, 8.54, 10.22], [4.38, 6.63, 10.34], [2.06, 6.44, 10.29], [-0.46, 2.31, 10.49], [-1.51, 4.33, 10.56], [-7.64, 8.64, 10.57], [-5.64, 14.98, 10.62], [-8.17, 10.86, 10.79], [-10.49, 10.67, 10.79], [-5.37, 8.72, 10.88], [-1.33, 7.42, 12.18], [-5.64, 11.88, 12.26], [-8.17, 14.23, 12.27], [-0.47, 5.26, 12.34], [1.73, 5.68, 12.42], [-4.38, 10.0, 12.42], [2.06, 3.47, 12.51], [0.86, 7.84, 12.58], [-11.36, 9.45, 12.59], [-7.84, 12.02, 12.67], [3.92, 8.64, 13.97], [-4.78, 13.1, 14.05], [-2.33, 6.71, 14.06], [-8.44, 10.48, 14.21], [-7.64, 15.12, 14.29], [1.53, 2.16, 14.29], [-0.73, 2.48, 14.38], [2.33, 6.25, 14.53], [1.73, 8.5, 14.54], [-6.97, 12.97, 14.61], [-4.38, 9.58, 15.92], [2.19, 3.52, 16.0], [-0.86, 5.12, 16.01], [-11.23, 9.5, 16.08], [-1.73, 7.28, 16.17], [-7.84, 11.6, 16.17], [0.47, 7.7, 16.25], [5.12, 7.38, 16.32], [-6.58, 9.72, 16.33], [1.33, 5.54, 16.41], [-6.84, 12.87, 17.72], [1.33, 2.3, 17.79], [-4.05, 10.76, 17.8], [2.58, 6.62, 17.96], [-7.64, 8.64, 18.04], [-1.53, 4.32, 18.04], [-8.69, 10.66, 18.12], [-2.06, 6.52, 18.27], [-7.44, 14.98, 18.28], [0.73, 4.41, 18.36], [-7.44, 11.75, 19.64], [0.46, 7.55, 19.74], [-11.22, 9.93, 19.78], [-6.58, 9.59, 19.76], [-4.41, 10.01, 19.89], [1.71, 5.66, 19.91], [5.12, 7.8, 19.97], [-5.26, 12.21, 20.11], [-8.33, 13.77, 20.06], [-1.76, 7.69, 20.13], [0.9, 4.24, 21.49], [-7.78, 8.76, 21.48], [-8.45, 11.01, 21.48], [-5.43, 14.87, 21.68], [-10.66, 10.78, 21.85], [4.56, 6.47, 21.77], [2.32, 6.78, 21.86], [-3.75, 10.64, 21.92], [-1.35, 4.11, 22.15], [-10.0, 8.67, 22.07], [1.87, 5.13, 23.35], [5.09, 7.77, 23.55], [-6.58, 9.43, 23.14], [-8.08, 13.71, 23.48], [-7.58, 11.51, 23.47], [-1.52, 7.22, 23.51], [-5.41, 11.95, 23.8], [-9.92, 11.53, 24.01], [-0.36, 5.34, 23.86], [-4.55, 9.83, 23.7], [-2.2, 12.9, 6.56], [1.26, 8.86, 6.75], [0.77, 10.98, 6.63], [-2.52, 5.92, 6.78], [-1.51, 10.87, 6.93], [-4.56, 6.53, 6.96], [-6.72, 6.98, 6.82], [-0.66, 1.96, 7.13], [-4.3, 12.81, 7.11], [-0.79, 8.66, 7.17], [-7.44, 5.35, 8.27], [-3.91, 7.83, 8.51], [2.2, 9.46, 8.57], [-5.13, 5.23, 8.55], [1.35, 11.64, 8.66], [-4.77, 15.91, 8.58], [-2.56, 3.38, 8.8], [-0.97, 11.75, 8.85], [-3.52, 14.04, 8.81], [-1.69, 1.26, 8.91], [-9.9, 8.54, 10.22], [-4.79, 6.63, 10.34], [-7.11, 6.44, 10.29], [-3.52, 10.95, 10.49], [-4.57, 12.97, 10.56], [1.52, 8.64, 10.57], [-2.58, 6.34, 10.62], [1.0, 10.86, 10.79], [-1.32, 10.67, 10.79], [3.8, 8.72, 10.88], [-4.38, 16.06, 12.18], [-2.58, 3.24, 12.26], [-5.12, 5.59, 12.27], [-3.53, 13.9, 12.34], [-7.44, 5.68, 12.42], [-1.33, 1.36, 12.42], [-0.99, 12.11, 12.51], [-8.31, 7.84, 12.58], [-2.19, 9.45, 12.59], [1.33, 12.02, 12.67], [-5.25, 8.64, 13.97], [-1.73, 4.46, 14.05], [-5.38, 15.36, 14.06], [0.73, 10.48, 14.21], [-4.58, 6.48, 14.29], [-1.53, 10.8, 14.29], [-3.78, 11.13, 14.38], [-6.84, 6.25, 14.53], [-7.44, 8.5, 14.54], [-3.92, 4.33, 14.61], [-1.33, 0.94, 15.92], [-0.86, 12.16, 16.0], [-3.92, 13.77, 16.01], [-2.06, 9.5, 16.08], [-4.78, 15.92, 16.17], [1.33, 11.6, 16.17], [-8.69, 7.7, 16.25], [-4.05, 7.38, 16.32], [2.58, 9.72, 16.33], [-7.84, 5.54, 16.41], [-3.78, 4.23, 17.72], [-1.73, 10.94, 17.79], [-0.99, 2.12, 17.8], [-6.58, 6.62, 17.96], [1.53, 8.64, 18.04], [-4.58, 12.96, 18.04], [0.47, 10.66, 18.12], [-5.12, 15.17, 18.27], [-4.38, 6.34, 18.28], [-2.33, 13.05, 18.36], [-4.36, 3.11, 19.67], [-8.69, 7.54, 19.71], [-2.07, 9.89, 19.73], [2.59, 9.57, 19.85], [-1.31, 1.37, 19.91], [-7.4, 5.68, 19.91], [-4.05, 7.79, 20.02], [-2.16, 3.51, 20.09], [-5.21, 5.13, 20.1], [-10.88, 7.72, 20.1], [-2.24, 13.02, 21.49], [1.29, 8.75, 21.51], [0.65, 10.99, 21.45], [-2.27, 6.11, 21.71], [-1.57, 10.84, 21.72], [-4.57, 6.48, 21.94], [-6.82, 6.8, 21.82], [-0.73, 1.85, 22.1], [-4.39, 12.94, 22.12], [-0.87, 8.66, 22.08], [-7.51, 5.34, 23.38], [-3.59, 7.87, 23.57], [1.9, 9.38, 23.59], [-5.28, 5.13, 23.5], [1.12, 11.61, 23.52], [-4.92, 16.15, 23.51], [-2.81, 3.26, 23.59], [-1.19, 11.74, 23.82], [-3.55, 14.52, 23.82], [4.01, 9.77, 23.73], [-2.44, 8.25, 44.64], [-3.0, 10.63, 44.08], [-0.78, 9.83, 42.13], [-2.45, 8.26, 40.18], [-3.02, 10.58, 39.55], [-2.44, 8.28, 37.79], [-3.01, 10.6, 37.16], [-0.79, 9.82, 35.23], [-2.45, 8.25, 33.3], [-3.02, 10.58, 32.67], [-2.44, 8.28, 30.9], [-3.03, 10.59, 30.28], [-0.81, 9.78, 28.29], [-2.68, 8.28, 26.61], [-3.44, 10.38, 25.66], [-6.33, 7.46, 44.64], [-6.89, 9.84, 44.08], [-4.67, 9.05, 42.13], [-6.34, 7.48, 40.18], [-6.91, 9.8, 39.55], [-6.33, 7.49, 37.79], [-6.9, 9.82, 37.16], [-4.68, 9.03, 35.23], [-6.34, 7.47, 33.3], [-6.91, 9.8, 32.67], [-6.33, 7.49, 30.9], [-6.93, 9.85, 30.26], [-4.81, 9.01, 28.37], [-6.11, 7.01, 26.53], [-7.35, 10.72, 25.53], [-1.33, 12.17, 44.64], [-8.0, 5.91, 44.08], [-5.78, 5.12, 42.13], [-1.34, 12.19, 40.18], [-8.02, 5.87, 39.55], [-1.33, 12.21, 37.79], [-8.01, 5.89, 37.16], [-5.79, 5.11, 35.23], [-1.34, 12.18, 33.3], [-8.02, 5.87, 32.67], [-1.33, 12.21, 30.9], [-8.0, 5.87, 30.29], [-5.79, 4.93, 28.35], [-1.38, 11.85, 26.19], [-7.65, 5.57, 25.69], [-9.11, 10.6, 44.64], [2.55, 4.34, 44.08], [-7.45, 12.19, 42.13], [-9.12, 10.62, 40.18], [2.54, 4.3, 39.55], [-9.11, 10.64, 37.79], [2.55, 4.32, 37.16], [-7.45, 12.18, 35.23], [-9.12, 10.61, 33.3], [2.54, 4.3, 32.67], [-9.11, 10.64, 30.9], [2.57, 4.37, 30.25], [-7.54, 12.19, 28.35], [-9.39, 10.45, 26.23], [2.05, 6.15, 25.28], [-4.11, 15.32, 44.64], [-10.78, 9.05, 44.08], [-8.56, 8.26, 42.13], [-4.12, 15.33, 40.18], [-10.8, 9.01, 39.55], [-4.11, 15.35, 37.79], [-10.79, 9.03, 37.16], [-8.56, 8.25, 35.23], [-4.12, 15.32, 33.3], [-10.8, 9.01, 32.67], [-4.11, 15.35, 30.9], [-10.77, 9.02, 30.3], [-8.47, 8.22, 28.2], [-3.85, 15.1, 26.4], [-10.7, 8.59, 25.5], [-5.22, 11.39, 44.64], [-5.78, 13.77, 44.08], [-3.56, 12.98, 42.13], [-5.23, 11.4, 40.18], [-5.8, 13.72, 39.55], [-5.22, 11.42, 37.79], [-5.79, 13.75, 37.16], [-3.56, 12.96, 35.23], [-5.23, 11.4, 33.3], [-5.8, 13.72, 32.67], [-5.22, 11.42, 30.9], [-5.81, 13.75, 30.25], [-3.51, 12.9, 28.3], [-5.47, 11.78, 26.34], [-5.76, 14.05, 25.84], [0.34, 5.1, 44.64], [-0.23, 7.48, 44.08], [2.0, 6.69, 42.13], [0.33, 5.12, 40.18], [-0.24, 7.44, 39.55], [0.33, 5.14, 37.79], [-0.23, 7.46, 37.16], [1.99, 6.68, 35.23], [0.32, 5.11, 33.3], [-0.24, 7.44, 32.67], [0.33, 5.14, 30.9], [-0.21, 7.45, 30.26], [1.93, 6.76, 28.32], [0.13, 5.3, 26.29], [-0.67, 7.67, 25.58], [-0.77, 1.17, 44.64], [-1.34, 3.55, 44.08], [0.88, 2.76, 42.13], [-0.79, 1.19, 40.18], [-1.35, 3.51, 39.55], [-0.78, 1.21, 37.79], [-1.34, 3.53, 37.16], [0.88, 2.75, 35.23], [-0.79, 1.18, 33.3], [-1.35, 3.51, 32.67], [-0.78, 1.21, 30.9], [-1.35, 3.55, 30.3], [1.01, 2.89, 28.34], [-0.74, 1.27, 26.89], [-1.23, 3.29, 26.0], [-8.0, 14.53, 44.64], [3.66, 8.27, 44.08], [-6.34, 16.12, 42.13], [-8.01, 14.55, 40.18], [3.65, 8.22, 39.55], [-8.0, 14.56, 37.79], [3.66, 8.25, 37.16], [-6.34, 16.11, 35.23], [-8.01, 14.54, 33.3], [3.65, 8.22, 32.67], [-8.0, 14.56, 30.9], [3.64, 8.22, 30.26], [-6.3, 16.11, 28.36], [4.36, 6.42, 25.59], [3.75, 8.81, 25.73], [-3.55, 4.32, 44.64], [-4.11, 6.7, 44.08], [-1.89, 5.91, 42.13], [-3.56, 4.33, 40.18], [-4.13, 6.65, 39.55], [-3.55, 4.35, 37.79], [-4.12, 6.68, 37.16], [-1.9, 5.89, 35.23], [-3.56, 4.32, 33.3], [-4.13, 6.65, 32.67], [-3.55, 4.35, 30.9], [-4.13, 6.66, 30.29], [-1.89, 5.86, 28.37], [-3.42, 4.15, 26.34], [-4.01, 6.44, 26.11], [1.45, 9.03, 44.64], [0.89, 11.41, 44.08], [3.11, 10.62, 42.13], [1.44, 9.05, 40.18], [0.87, 11.37, 39.55], [1.45, 9.06, 37.79], [0.88, 11.39, 37.16], [3.1, 10.61, 35.23], [1.44, 9.04, 33.3], [0.87, 11.37, 32.67], [1.45, 9.06, 30.9], [0.87, 11.36, 30.28], [3.05, 10.59, 28.39], [1.4, 8.86, 26.11], [0.95, 11.25, 25.75]], "largest_force_eV_per_A": 0.059}, "notes_on_the_results": {"warnings": ["The joined cell has rearranged, moving an atom of O in La₂O₂S by 2.0 Å, and another search could end elsewhere."]}, "run_times": ["structure search with the learned potential PET-MAD and D3 (365 atoms): 948 s on 16 vCPUs (AMD EPYC).", "r²SCAN+rVV10 potentials and edges of a bulk crystal in our DFT code, 2 runs (5 to 40 atoms): 5 to 9 s each on 16 vCPUs (AMD EPYC).", "HSE06 band edges of a bulk crystal in our DFT code (40 atoms): 12 s on 60 vCPUs (AMD EPYC).", "HSE06 band edges of a bulk crystal in our DFT code (5 atoms): 8 s on 16 vCPUs (AMD EPYC).", "r²SCAN+rVV10 relaxation of a slab in our DFT code, 2 runs (365 atoms): 883 to 903 s each on 60 vCPUs (Intel Xeon).", "r²SCAN+rVV10 single point of a slab in our DFT code, 2 runs (365 atoms): 241 to 271 s each on 60 vCPUs (Intel Xeon).", "r²SCAN+rVV10 relaxation of a slab in our DFT code, 3 runs (165 to 200 atoms): 192 to 208 s each on 16 vCPUs (AMD EPYC).", "r²SCAN+rVV10 single point of a slab in our DFT code, 3 runs (165 to 200 atoms): 99 to 134 s each on 16 vCPUs (AMD EPYC)."]}